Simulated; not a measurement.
{"formula": "Sc5Sb2As", "space_group": "Pnma", "property": "Bader charges", "method": {"name": "r²SCAN, with Bader's analysis of the density", "program": "our DFT code", "known_error": "In our tests on over 100 crystals, our DFT code's and VASP's mean charges of an element differed by 0.01 e in the median, and by about 0.3 e at most, in perchlorates, where our DFT code's match a calculation with all the electrons."}, "notes": ["Sites are numbered by element in the order of the structure's list, and are given only where an element's atoms differ by 0.05 e or more.", "A Bader charge is not an oxidation state: in a salt it's usually smaller, and in an alloy it also counts how the atoms share the space.", "Our own script averages the atoms' charges, and gives any maximum of the density on a bond between two like atoms of a non-metal or metalloid to those atoms.", "Electrons between the atoms, as in an electride, count as an atom's unless the density has a maximum there.", "The values leave out spin–orbit coupling."], "caution": "The crystal's structure or ground state is in some doubt; see the notes after the results.", "values": {"mean_charges_e": {"Sc": 1.26, "Sb": -2.03, "As": -2.23}, "charges_of_unlike_sites_e": {"Sc1": 0.95, "Sc2": 1.44, "Sc3": 1.37, "Sc4": 1.27}, "mean_basin_volumes_Å3": {"Sc": 13.8, "Sb": 37.4, "As": 32.3}}, "structure": {"cell": {"a": 11.14, "b": 8.492, "c": 7.456}, "sites": [["Sc", "4c", 0.0028, 0.25, 0.0344], ["Sc", "4c", 0.2136, 0.25, 0.3412], ["Sc", "4c", 0.2908, 0.25, 0.8602], ["Sc", "8d", 0.064, 0.0554, 0.6869], ["Sb", "8d", 0.1732, 0.5107, 0.0707], ["As", "4c", 0.4789, 0.25, 0.0843]], "relaxed_in": "r²SCAN", "starting_structure": "a guess, made by putting other elements into another crystal's structure, and relaxing or resizing it with learned potentials"}, "ground_state": {"method": "r²SCAN", "program": "our DFT code", "energy_above_hull_meV_per_atom": 0, "magnetic_order": "ferromagnetic", "kind_of_order_is_decided_in_this_method": false}, "notes_on_the_results": {"notes": ["The remaining notes are on the crystal's structure and ground state.", "The magnetic order is undecided, since the lowest states are too close to rank with confidence. DFT often gives a metal weak moments that the real one lacks, so this one's may not be real."]}, "run_times": {"this_property": ["Our DFT code, r²SCAN single point with Bader charges (32 atoms, 144 k-points, spin-polarised): 6.0 min on 16 vCPUs (Intel Xeon)."]}}